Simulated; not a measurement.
{"material": "Pm-3m Ca₃SnO(110) on Pnna SnWO₄(110)", "family": "junctions of semiconductors and insulators", "design": {"substrate": "SnWO4", "film": "Ca3SnO", "fit": 1}, "method": "One abrupt interface between two stoichiometric slabs in vacuum, at 0 K, with the film strained to the substrate. Indices are on the axes of each space group's standard setting. Each crystal was relaxed beforehand in r²SCAN+rVV10 in VASP. The learned potential PET-MAD ranked its faces and endings, and with D3 chose the arrangement, and but for magnetic metals and some other magnets set the film's thinning and inner displacements and each slab's far face, which DFT holds as they are. r²SCAN+rVV10 in our DFT code (PAW, 480 eV, dipole correction) relaxed up to 6 Å on each side of the interface, and the same atoms of each slab alone, for up to three pairs of endings. The values are those of the pair with the highest work of separation less the cost of its two cuts, which is the potential's less what the bare slabs gain in DFT. Band edges are those of the unstrained bulk crystals in HSE06, plus any spin–orbit shift from r²SCAN in VASP, lined up by the atoms' potentials in each slab's middle, and followed to the interface along any field there.", "check_against_measurements": {"summary": "The valence offsets were compared with published measurements on 103 pairs, whatever face was measured, and the conduction offsets on 40, many of them derived from measured gaps. They were 0.91 and 0.93 eV off (root mean square). Half of the valence offsets were within 0.38 eV, but 19 missed by over 1 eV, and the worst by 3.9 eV. Sorted afterwards, those with a face that is said to be made neutral by a partly filled plane, or with a warning of a field, did no better than predicting no change, and those with a gap of over 6 eV were about 1.2 eV off. The work and the dipole are unchecked. About a fifth of the library was added after this comparison: most of its magnets, ordered alloys and semimetals, every crystal of over 24 atoms, and those with Pr, Nd or a noble gas.", "properties": {"valence offset": {"bar": "missed, with a mean error in a change of 0.92 eV, against a bar of 0.35 and 1.76 for predicting no change", "least_change_taken_as_resolved": "0.95 eV"}, "conduction offset": {"bar": "missed, with a mean error in a change of 0.70 eV, against a bar of 0.35 and 1.42 for predicting no change", "least_change_taken_as_resolved": "0.95 eV"}}}, "warnings": ["Nothing tests how far the two crystals would react in time, or whether this interface could be grown. Other faces, endings or oxygen contents can give very different values."], "caution": "Some of these results are doubtful; see the notes after them.", "substrate": {"formula": "SnWO4", "space_group": "Pnna", "lattice_lengths_A": [5.564, 11.667, 4.98], "face": "(110)", "cells_in_the_ending": 1, "outer_planes_before_relaxing": "SnO, O at 0.6 Å, WO at 1.1 Å, O₂ at 1.5 Å (the cut goes through a plane of Sn₂O₂, and leaves it partly filled, with SnO)", "on_the_relaxed_bare_face": "each element's outermost atom lies at a depth of 0.0 Å for O, 0.3 Å for Sn and 1.5 Å for W", "hse06_gap_eV": 1.78, "r2scan_rvv10_gap_without_spin_orbit_coupling_eV": 1.25, "spin_orbit_coupling_included": true, "bare_ionisation_energy_eV": 6.47, "bare_electron_affinity_eV": 4.69}, "film": {"formula": "Ca3SnO", "space_group": "Pm-3m", "lattice_lengths_A": [4.809, 4.809, 4.809], "face": "(110)", "cells_in_the_ending": 1, "outer_planes_before_relaxing": "Ca, CaSnO at 1.7 Å (the cut goes through a plane of Ca₂, and leaves it partly filled, with Ca)", "on_the_relaxed_bare_face": "each element's outermost atom lies at a depth of 0.0 Å for Ca, 1.4 Å for Sn and 1.4 Å for O", "note": "The lattice lengths are the unstrained crystal's, and the bare levels the strained film's.", "hse06_gap_eV": 0.24, "r2scan_rvv10_gap_without_spin_orbit_coupling_eV": 0.12, "spin_orbit_coupling_included": true, "bare_ionisation_energy_eV": 1.89, "bare_electron_affinity_eV": 1.65}, "fit": "2 cells of Ca₃SnO(110) on 1 of SnWO₄(110), with [001] along [001], in 64.4 Å² and 178 atoms; the film is strained by +3.6% and −5.0% in the plane and +0.2% along its normal", "values": {"valence_offset_eV": 1.87, "conduction_offset_eV": 0.33, "work_of_separation_J_per_m2": 1.58, "shortest_distance_across_A": 2.26, "interface_dipole_eV": -2.72, "alignment": "a broken gap (type III), with the lower conduction edge in SnWO₄ and the higher valence edge in Ca₃SnO"}, "standard_errors": {"valence_offset_eV": 0.2, "conduction_offset_eV": 0.2, "interface_dipole_eV": 0.2}, "definitions": {"valence_offset_eV": "The film's valence edge less the substrate's.", "conduction_offset_eV": "The film's conduction edge less the substrate's.", "work_of_separation_J_per_m2": "The energy to part the interface into two relaxed slabs, with the film still strained.", "shortest_distance_across_A": "The shortest distance between an atom of the substrate and one of the film.", "interface_dipole_eV": "How far joining raises the film's levels against the substrate's, from where a common vacuum level puts them.", "standard_errors": "Rough allowances for tied endings, a field in a slab, charge in r²SCAN's bands or a semimetal's gap on the k-mesh. They aren't statistical, and leave out the method's own error."}, "search": ["the learned potential PET-MAD, with D3's dispersion, relaxed 48 placings of 3 pairs of endings, and has a work of separation of 1.57 J/m² for this one", "SnWO₄ ends, before relaxing and in one cell of its face, in SnO, O at 0.6 Å, WO at 1.1 Å, O₂ at 1.5 Å (the cut goes through a plane of Sn₂O₂, and leaves it partly filled, with SnO)", "Ca₃SnO ends, before relaxing and in one cell of its face, in Ca, CaSnO at 1.7 Å (the cut goes through a plane of Ca₂, and leaves it partly filled, with Ca)"], "other_endings": ["in the same DFT with SnWO₄ ending in O, W at 1.0 Å, O at 1.5 Å, O at 1.9 Å (the cut goes through a plane of Sn₂O₂, and leaves it partly filled, with O), which ranks 0.20 J/m² behind: valence offset +2.13 eV, conduction offset +0.59 eV, dipole −3.17 eV and work of separation 1.35 J/m², with a bare ionisation energy of 7.19 eV for SnWO₄ and Ca–O nearest across (its joined cell's furthest atom, of O, moved 1.75 Å; less sure, for a field in a slab, charge in r²SCAN's own bands, a rearranged joined cell and the start of a reaction or of mixing)", "in the same DFT with SnWO₄ ending in Sn, O at 0.4 Å, O at 0.9 Å, O at 1.3 Å (the cut goes through a plane of Sn₂O₂, and leaves it partly filled, with Sn), which ranks 0.34 J/m² behind: valence offset +1.97 eV, conduction offset +0.43 eV, dipole −2.56 eV and work of separation 1.25 J/m², with a bare ionisation energy of 6.42 eV for SnWO₄ and Ca–O nearest across (its joined cell's furthest atom, of O, moved 1.66 Å; less sure, for a field in a slab, charge in r²SCAN's own bands, a rearranged joined cell and the start of a reaction or of mixing)"], "bonding": "shortest distance across 2.26 Å (Ca–O, the film's atom first); contacts within 1.17 times their covalent radii and 0.7 Å of both atoms' shortest: Ca–O 12.4 per nm² at 2.26–2.69 Å, Sn–Sn 1.6 per nm² at 2.95 Å", "structure": {"cell_A": [[4.98, 0.0, 0.0], [0.0, 12.926, 0.0], [0.0, 0.0, 60.48]], "symbols": "O Sn O W O O O O W O O Sn Sn O O W O O O O W O O Sn Sn O O W O O O O W O O Sn Sn O O W O O O O W O O Sn Sn O O W O O O O W O O Sn Sn O O W O O O O W O O Sn Sn O O W O O O O W O O Sn Sn O O W O O O O W O O Sn Sn O O W O O O O W O Sn O Ca Ca Sn O Ca Ca Ca Sn O Ca Ca Ca Sn O Ca Ca Ca Sn O Ca Ca Ca Sn O Ca Ca Ca Sn O Ca Ca Ca Sn O Ca Ca Ca Sn O Ca Ca Ca Sn O Ca Ca Ca Sn O Ca Ca Ca Sn O Ca Ca Ca Sn O Ca Ca Ca Sn O Ca Ca Ca Sn O Ca", "substrate_atoms": 108, "positions_from_the_learned_potential_A": [[4.63, 11.83, 6.75], [1.37, 10.03, 7.34], [4.54, 6.39, 7.74], [3.83, 12.74, 8.01], [1.85, 7.84, 7.77], [3.27, 1.35, 7.44], [1.91, 4.91, 8.18], [2.41, 11.7, 8.57], [1.03, 6.47, 8.59], [0.02, 0.12, 9.35], [0.46, 10.37, 9.29], [3.87, 8.92, 9.87], [1.39, 3.18, 9.2], [0.46, 7.53, 10.09], [0.18, 4.87, 10.13], [1.28, 11.81, 10.42], [2.71, 6.11, 10.42], [2.17, 0.42, 10.71], [2.92, 3.37, 10.8], [2.51, 10.71, 11.21], [3.77, 5.01, 11.29], [0.06, 11.78, 11.72], [4.51, 9.22, 11.91], [1.17, 7.69, 12.18], [3.56, 1.48, 12.03], [4.53, 6.3, 12.45], [4.95, 3.7, 12.57], [3.73, 10.63, 12.94], [2.49, 4.75, 13.0], [2.98, 12.31, 13.36], [2.0, 2.06, 13.41], [2.49, 9.62, 13.77], [1.24, 3.74, 13.83], [0.0, 10.62, 14.25], [0.49, 8.04, 14.41], [3.88, 6.59, 14.64], [1.39, 0.12, 14.64], [0.49, 5.13, 14.87], [0.0, 2.55, 15.03], [1.24, 9.43, 15.45], [2.49, 3.56, 15.51], [2.0, 11.11, 15.87], [2.98, 0.86, 15.92], [2.49, 8.42, 16.28], [3.73, 2.54, 16.35], [4.98, 9.42, 16.76], [4.49, 6.85, 16.92], [1.1, 5.39, 17.15], [3.59, 11.85, 17.15], [4.49, 3.93, 17.38], [4.98, 1.35, 17.54], [3.73, 8.24, 17.96], [2.49, 2.36, 18.02], [2.98, 9.92, 18.38], [2.0, 12.59, 18.43], [2.49, 7.22, 18.79], [1.24, 1.34, 18.86], [0.0, 8.23, 19.27], [0.49, 5.65, 19.43], [3.88, 4.19, 19.66], [1.39, 10.65, 19.66], [0.49, 2.73, 19.9], [0.0, 0.15, 20.06], [1.24, 7.04, 20.47], [2.49, 1.16, 20.54], [2.0, 8.72, 20.89], [2.98, 11.39, 20.94], [2.49, 6.02, 21.3], [3.73, 0.15, 21.37], [4.98, 7.03, 21.78], [4.49, 4.45, 21.94], [1.1, 2.99, 22.17], [3.59, 9.46, 22.17], [4.49, 1.53, 22.41], [4.98, 11.88, 22.57], [3.73, 5.84, 22.98], [2.49, 12.89, 23.05], [2.98, 7.52, 23.4], [2.0, 10.19, 23.45], [2.49, 4.83, 23.81], [1.24, 11.88, 23.88], [0.02, 5.83, 24.28], [0.48, 3.2, 24.44], [3.82, 1.78, 24.5], [1.34, 8.21, 24.64], [0.45, 0.37, 24.94], [4.85, 10.7, 24.96], [1.2, 4.61, 25.45], [2.49, 11.88, 25.63], [1.92, 6.27, 25.98], [2.54, 9.3, 26.32], [2.31, 3.6, 26.49], [3.77, 10.79, 26.38], [4.75, 4.64, 26.65], [4.34, 1.91, 27.08], [1.14, 0.61, 26.99], [3.82, 6.67, 27.08], [4.8, 11.92, 27.42], [0.0, 9.31, 27.19], [3.67, 3.33, 28.0], [2.71, 10.86, 28.28], [2.97, 5.26, 28.54], [2.3, 7.93, 28.63], [2.56, 2.65, 29.18], [1.51, 9.47, 28.19], [0.06, 3.62, 29.18], [1.15, 6.13, 29.28], [0.7, 9.85, 29.76], [3.79, 11.38, 53.73], [1.3, 9.34, 52.41], [1.3, 6.12, 52.34], [3.78, 9.6, 52.37], [3.79, 7.74, 50.9], [3.79, 10.97, 50.54], [1.3, 6.25, 48.99], [1.3, 9.44, 48.98], [3.79, 6.23, 48.97], [3.79, 11.08, 47.3], [3.79, 7.85, 47.3], [1.3, 9.46, 45.59], [1.3, 6.23, 45.59], [3.79, 9.46, 45.59], [3.79, 7.85, 43.89], [3.79, 11.08, 43.89], [1.3, 6.23, 42.19], [1.3, 9.46, 42.19], [3.79, 6.23, 42.19], [3.79, 11.08, 40.48], [3.79, 7.85, 40.48], [1.3, 9.46, 38.78], [1.3, 6.23, 38.78], [3.79, 9.46, 38.78], [3.79, 7.85, 37.07], [3.79, 11.08, 37.07], [1.31, 6.23, 35.38], [1.29, 9.43, 35.43], [3.8, 6.21, 35.39], [3.77, 11.02, 33.74], [3.79, 7.78, 33.5], [1.3, 9.36, 31.89], [1.32, 6.07, 32.16], [3.7, 9.56, 32.05], [3.88, 11.2, 30.34], [3.79, 4.92, 53.73], [1.3, 2.88, 52.41], [1.3, 12.58, 52.34], [3.78, 3.14, 52.37], [3.79, 1.28, 50.9], [3.79, 4.51, 50.54], [1.3, 12.71, 48.99], [1.3, 2.98, 48.98], [3.79, 12.7, 48.97], [3.79, 4.62, 47.3], [3.79, 1.38, 47.3], [1.3, 3.0, 45.59], [1.3, 12.69, 45.59], [3.79, 3.0, 45.59], [3.79, 1.39, 43.89], [3.79, 4.62, 43.89], [1.3, 12.69, 42.19], [1.3, 3.0, 42.19], [3.79, 12.69, 42.19], [3.79, 4.62, 40.48], [3.79, 1.38, 40.48], [1.3, 3.0, 38.78], [1.3, 12.69, 38.78], [3.79, 3.0, 38.78], [3.79, 1.39, 37.07], [3.79, 4.62, 37.07], [1.29, 12.72, 35.38], [1.31, 2.99, 35.47], [3.78, 12.68, 35.43], [3.82, 4.4, 33.81], [3.77, 1.3, 33.4], [1.13, 2.63, 31.11], [1.3, 12.57, 32.14], [3.91, 3.04, 32.03], [3.74, 4.79, 30.7]], "relaxed_positions_A": [[4.63, 11.83, 6.75], [1.37, 10.03, 7.34], [4.54, 6.39, 7.74], [3.83, 12.74, 8.01], [1.85, 7.84, 7.77], [3.27, 1.35, 7.44], [1.91, 4.91, 8.18], [2.41, 11.7, 8.57], [1.03, 6.47, 8.59], [0.02, 0.12, 9.35], [0.46, 10.37, 9.29], [3.87, 8.92, 9.87], [1.39, 3.18, 9.2], [0.46, 7.53, 10.09], [0.18, 4.87, 10.13], [1.28, 11.81, 10.42], [2.71, 6.11, 10.42], [2.17, 0.42, 10.71], [2.92, 3.37, 10.8], [2.51, 10.71, 11.21], [3.77, 5.01, 11.29], [0.06, 11.78, 11.72], [4.51, 9.22, 11.91], [1.17, 7.69, 12.18], [3.56, 1.48, 12.03], [4.53, 6.3, 12.45], [4.95, 3.7, 12.57], [3.73, 10.63, 12.94], [2.49, 4.75, 13.0], [2.98, 12.31, 13.36], [2.0, 2.06, 13.41], [2.49, 9.62, 13.77], [1.24, 3.74, 13.83], [0.0, 10.62, 14.25], [0.49, 8.04, 14.41], [3.88, 6.59, 14.64], [1.39, 0.12, 14.64], [0.49, 5.13, 14.87], [0.0, 2.55, 15.03], [1.24, 9.43, 15.45], [2.49, 3.56, 15.51], [2.0, 11.11, 15.87], [2.98, 0.86, 15.92], [2.49, 8.42, 16.28], [3.73, 2.54, 16.35], [4.98, 9.42, 16.76], [4.49, 6.85, 16.92], [1.1, 5.39, 17.15], [3.59, 11.85, 17.15], [4.49, 3.93, 17.38], [4.98, 1.35, 17.54], [3.73, 8.24, 17.96], [2.49, 2.36, 18.02], [2.98, 9.92, 18.38], [2.0, 12.59, 18.43], [2.49, 7.22, 18.79], [1.24, 1.34, 18.86], [0.0, 8.23, 19.27], [0.49, 5.65, 19.43], [3.88, 4.19, 19.66], [1.39, 10.65, 19.66], [0.49, 2.73, 19.9], [0.0, 0.15, 20.06], [1.24, 7.04, 20.47], [2.49, 1.16, 20.54], [2.0, 8.72, 20.89], [2.98, 11.39, 20.94], [2.49, 6.02, 21.3], [3.73, 0.15, 21.37], [4.98, 7.03, 21.78], [4.49, 4.45, 21.94], [1.1, 2.99, 22.17], [3.59, 9.46, 22.17], [4.49, 1.53, 22.41], [4.98, 11.88, 22.57], [3.73, 5.84, 22.98], [2.49, 12.89, 23.05], [2.98, 7.52, 23.4], [2.0, 10.19, 23.45], [2.49, 4.83, 23.81], [1.24, 11.88, 23.88], [-0.02, 5.81, 24.34], [0.48, 3.19, 24.41], [3.84, 1.78, 24.52], [1.36, 8.22, 24.65], [0.48, 0.38, 24.95], [4.86, 10.71, 24.95], [1.21, 4.64, 25.38], [2.5, 11.86, 25.6], [1.9, 6.3, 25.97], [2.56, 9.28, 26.31], [2.33, 3.6, 26.49], [3.78, 10.8, 26.39], [4.79, 4.62, 26.7], [4.35, 1.9, 27.07], [1.14, 0.62, 27.01], [3.83, 6.66, 27.05], [4.73, 11.98, 27.42], [0.03, 9.33, 27.19], [3.67, 3.36, 27.92], [2.71, 10.83, 28.29], [2.94, 5.27, 28.5], [2.36, 7.89, 28.64], [2.63, 2.7, 29.21], [1.54, 9.42, 28.18], [0.07, 3.68, 29.15], [1.11, 6.06, 29.19], [0.73, 9.8, 29.74], [3.81, 11.35, 53.69], [1.33, 9.31, 52.37], [1.33, 6.08, 52.3], [3.81, 9.57, 52.34], [3.82, 7.71, 50.86], [3.82, 10.94, 50.5], [1.33, 6.21, 48.95], [1.33, 9.41, 48.95], [3.81, 6.2, 48.93], [3.82, 11.05, 47.26], [3.82, 7.81, 47.26], [1.33, 9.43, 45.56], [1.33, 6.2, 45.56], [3.82, 9.43, 45.56], [3.82, 7.81, 43.85], [3.82, 11.04, 43.85], [1.33, 6.2, 42.15], [1.33, 9.43, 42.15], [3.82, 6.2, 42.15], [3.82, 11.05, 40.44], [3.82, 7.81, 40.45], [1.33, 9.43, 38.74], [1.33, 6.2, 38.74], [3.82, 9.43, 38.74], [3.82, 7.81, 37.04], [3.82, 11.04, 37.04], [1.34, 6.19, 35.34], [1.32, 9.4, 35.39], [3.83, 6.19, 35.37], [3.79, 10.99, 33.7], [3.8, 7.74, 33.45], [1.32, 9.32, 31.87], [1.31, 6.03, 32.13], [3.73, 9.52, 32.03], [3.92, 11.18, 30.3], [3.81, 4.89, 53.69], [1.33, 2.84, 52.37], [1.33, 12.55, 52.3], [3.81, 3.11, 52.34], [3.82, 1.25, 50.86], [3.82, 4.47, 50.5], [1.33, 12.68, 48.95], [1.33, 2.94, 48.95], [3.81, 12.66, 48.93], [3.82, 4.58, 47.26], [3.82, 1.35, 47.26], [1.33, 2.97, 45.56], [1.33, 12.66, 45.56], [3.82, 2.97, 45.56], [3.82, 1.35, 43.85], [3.82, 4.58, 43.85], [1.33, 12.66, 42.15], [1.33, 2.97, 42.15], [3.82, 12.66, 42.15], [3.82, 4.58, 40.44], [3.82, 1.35, 40.45], [1.33, 2.97, 38.74], [1.33, 12.66, 38.74], [3.82, 2.97, 38.74], [3.82, 1.35, 37.04], [3.82, 4.58, 37.04], [1.32, 12.69, 35.33], [1.34, 2.96, 35.46], [3.81, 12.65, 35.4], [3.87, 4.39, 33.76], [3.79, 1.28, 33.37], [1.07, 2.55, 30.97], [1.33, 12.52, 32.12], [4.0, 3.0, 32.03], [3.69, 4.71, 30.66]], "largest_force_eV_per_A": 0.036}, "notes_on_the_results": {"warnings": ["SnWO₄'s bare levels, and so the dipole, are those of its partly filled plane, and may be far from a real surface's. So may the line-up, where the crystals hardly bond.", "The slab of Ca₃SnO carries a field, by which its levels are put 0.15 eV higher at the interface than in its middle. The values are less sure for that.", "Ca₃SnO's bare levels, and so the dipole, are those of its partly filled plane, and may be far from a real surface's. So may the line-up, where the crystals hardly bond.", "r²SCAN all but closes Ca₃SnO's gap, so its edges are less sure.", "In r²SCAN's narrower gaps the two crystals' bands overlap, so charge that passes between them may make the offsets too small.", "Alone, the slab of SnWO₄ has rearranged, moving an atom of O by 1.3 Å, much as in the joined cell. Its bare levels are that slab's, and the work is measured against it."]}, "run_times": ["structure search with the learned potential PET-MAD and D3 (178 atoms): 1,337 s on 16 vCPUs (AMD EPYC).", "r²SCAN+rVV10 potentials and edges of a bulk crystal in our DFT code, 2 runs (5 to 24 atoms): 4 to 9 s each on 16 vCPUs (AMD EPYC).", "HSE06 band edges of a bulk crystal in our DFT code (24 atoms): 11 s on 60 vCPUs (AMD EPYC).", "HSE06 band edges of a bulk crystal in our DFT code (5 atoms): 8 s on 16 vCPUs (AMD EPYC).", "r²SCAN+rVV10 relaxation of a slab in our DFT code, 7 runs (70 to 178 atoms): 138 to 1,595 s each on 16 vCPUs (AMD EPYC).", "r²SCAN+rVV10 single point of a slab in our DFT code, 7 runs (70 to 178 atoms): 64 to 348 s each on 16 vCPUs (AMD EPYC, Intel Xeon)."]}